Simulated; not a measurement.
{"material": "Fm-3m SnTe(100) on Imma SiB₃(100)", "family": "junctions of semiconductors and insulators", "design": {"substrate": "SiB3", "film": "SnTe", "fit": 1}, "method": "One abrupt interface between two stoichiometric slabs in vacuum, at 0 K, with the film strained to the substrate. Indices are on the axes of each space group's standard setting. Each crystal was relaxed beforehand in r²SCAN+rVV10 in VASP. The learned potential PET-MAD ranked its faces and endings, and with D3 chose the arrangement, and but for magnetic metals and some other magnets set the film's thinning and inner displacements and each slab's far face, which DFT holds as they are. r²SCAN+rVV10 in our DFT code (PAW, 480 eV, dipole correction) relaxed up to 6 Å on each side of the interface, and the same atoms of each slab alone, for up to three pairs of endings. The values are those of the pair with the highest work of separation less the cost of its two cuts, which is the potential's less what the bare slabs gain in DFT. Band edges are those of the unstrained bulk crystals in HSE06, plus any spin–orbit shift, lined up by the atoms' potentials in each slab's middle, and followed to the interface along any field there. The spin–orbit shifts of SnTe are HSE06's own, on that build. They're how far the whole zone's edges move, against the mean potential, when the coupling is turned on.", "check_against_measurements": {"summary": "The valence offsets were compared with published measurements on 103 pairs, whatever face was measured, and the conduction offsets on 40, many of them derived from measured gaps. They were 0.91 and 0.93 eV off (root mean square). Half of the valence offsets were within 0.38 eV, but 19 missed by over 1 eV, and the worst by 3.9 eV. Sorted afterwards, those with a face that is said to be made neutral by a partly filled plane, or with a warning of a field, did no better than predicting no change, and those with a gap of over 6 eV were about 1.2 eV off. The work and the dipole are unchecked. About a fifth of the library was added after this comparison: most of its magnets, ordered alloys and semimetals, every crystal of over 24 atoms, and those with Pr, Nd or a noble gas.", "properties": {"valence offset": {"bar": "missed, with a mean error in a change of 0.92 eV, against a bar of 0.35 and 1.76 for predicting no change", "least_change_taken_as_resolved": "0.95 eV"}, "conduction offset": {"bar": "missed, with a mean error in a change of 0.70 eV, against a bar of 0.35 and 1.42 for predicting no change", "least_change_taken_as_resolved": "0.95 eV"}}}, "known_limit": "Our DFT code often warns that a k-mesh, which is shifted off Γ, lacks the crystal's symmetry. For 107 bulk crystals with that warning, the HSE06 gaps were within 0.1 eV of VASP's. Its effect on the slabs is untested.", "warnings": ["Only those faces of SiB₃ that have small cells were tried, so it may have one of lower energy.", "Nothing tests how far the two crystals would react in time, or whether this interface could be grown. Other faces, endings or oxygen contents can give very different values."], "caution": "Some of these results are doubtful; see the notes after them.", "substrate": {"formula": "SiB3", "space_group": "Imma", "lattice_lengths_A": [8.352, 12.542, 6.2], "face": "(100)", "cells_in_the_ending": 1, "outer_planes_before_relaxing": "Si₂, B₄ at 0.5 Å, B₄ at 1.0 Å, Si₄B₈ at 1.9 Å", "on_the_relaxed_bare_face": "each element's outermost atom lies at a depth of 0.0 Å for Si and 0.6 Å for B", "hse06_gap_eV": 2.15, "r2scan_rvv10_gap_without_spin_orbit_coupling_eV": 1.53, "spin_orbit_coupling_included": false, "bare_ionisation_energy_eV": 6.43, "bare_electron_affinity_eV": 4.28}, "film": {"formula": "SnTe", "space_group": "Fm-3m", "lattice_lengths_A": [6.337, 6.337, 6.337], "face": "(100)", "cells_in_the_ending": 1, "outer_planes_before_relaxing": "SnTe, SnTe at 3.2 Å", "on_the_relaxed_bare_face": "each element's outermost atom lies at a depth of 0.0 Å for Te and 0.1 Å for Sn", "note": "The lattice lengths are the unstrained crystal's, and the bare levels the strained film's.", "hse06_gap_eV": null, "r2scan_rvv10_gap_without_spin_orbit_coupling_eV": 0.06, "spin_orbit_coupling_included": true, "bare_ionisation_energy_eV": null, "bare_electron_affinity_eV": null}, "fit": "4 cells of SnTe(100) on 1 of SiB₃(100), with [001] along [001], in 77.8 Å² and 248 atoms; the film is strained by −1.0% and −2.2% in the plane and +0.3% along its normal", "values": {"valence_offset_eV": null, "conduction_offset_eV": null, "work_of_separation_J_per_m2": 2.45, "shortest_distance_across_A": 2.25, "interface_dipole_eV": -0.96, "alignment": null}, "standard_errors": {"valence_offset_eV": null, "conduction_offset_eV": null, "interface_dipole_eV": 0.06}, "definitions": {"valence_offset_eV": "The film's valence edge less the substrate's.", "conduction_offset_eV": "The film's conduction edge less the substrate's.", "work_of_separation_J_per_m2": "The energy to part the interface into two relaxed slabs, with the film still strained.", "shortest_distance_across_A": "The shortest distance between an atom of the substrate and one of the film.", "interface_dipole_eV": "How far joining raises the film's levels against the substrate's, from where a common vacuum level puts them.", "standard_errors": "Rough allowances for tied endings, a field in a slab, charge in r²SCAN's bands or a semimetal's gap on the k-mesh. They aren't statistical, and leave out the method's own error."}, "search": ["the learned potential PET-MAD, with D3's dispersion, relaxed 32 placings of 2 pairs of endings, and has a work of separation of 2.38 J/m² for this one", "SiB₃ ends, before relaxing and in one cell of its face, in Si₂, B₄ at 0.5 Å, B₄ at 1.0 Å, Si₄B₈ at 1.9 Å", "SnTe ends, before relaxing and in one cell of its face, in SnTe, SnTe at 3.2 Å"], "other_endings": null, "bonding": "shortest distance across 2.25 Å (Te–B, the film's atom first); contacts within 1.17 times their covalent radii and 0.7 Å of both atoms' shortest: Te–B 2.6 per nm² at 2.25 Å, Sn–B 2.6 per nm² at 2.35 Å, Te–Si 2.6 per nm² at 2.54 Å, Sn–Si 2.6 per nm² at 2.63 Å", "structure": {"cell_A": [[6.2, 0.0, 0.0], [0.0, 12.542, 0.0], [0.0, 0.0, 60.48]], "symbols": "Si Si B B B B B B B B Si Si Si Si B B B B B B B B B B B B B B B B Si Si Si Si B B B B B B B B Si Si Si Si B B B B B B B B B B B B B B B B Si Si Si Si B B B B B B B B Si Si Si Si B B B B B B B B B B B B B B B B Si Si Si Si B B B B B B B B Si Si Si Si B B B B B B B B B B B B B B B B Si Si Si Si B B B B B B B B Si Si Si Si B B B B B B B B B B B B B B B B Si Si Si Si B B B B B B B B Si Si Si Si B B B B B B B B B B B B B B B B Si Si Sn Te Sn Te Sn Te Sn Te Sn Te Sn Te Sn Te Sn Te Sn Te Sn Te Sn Te Sn Te Sn Te Sn Te Sn Te Sn Te Sn Te Sn Te Sn Te Sn Te Sn Te Sn Te Sn Te Sn Te Sn Te Sn Te Sn Te Sn Te", "substrate_atoms": 192, "positions_from_the_learned_potential_A": [[5.35, 9.39, 7.4], [0.88, 3.12, 7.41], [0.81, 6.32, 7.89], [5.39, 0.05, 7.88], [5.42, 6.2, 7.88], [0.79, 12.47, 7.88], [6.11, 7.73, 8.27], [0.09, 1.46, 8.27], [0.12, 4.79, 8.28], [6.09, 11.06, 8.28], [3.09, 4.28, 9.2], [3.13, 8.27, 9.17], [3.07, 1.99, 9.18], [3.11, 10.55, 9.2], [1.49, 5.44, 9.19], [4.73, 7.1, 9.17], [1.47, 0.83, 9.18], [4.71, 11.71, 9.18], [4.81, 5.24, 9.16], [1.42, 7.29, 9.16], [4.79, 1.02, 9.15], [1.39, 11.52, 9.16], [0.05, 4.85, 10.11], [6.15, 11.12, 10.11], [6.16, 7.69, 10.1], [0.03, 1.42, 10.1], [5.25, 6.22, 10.62], [0.95, 12.49, 10.62], [0.96, 6.32, 10.62], [5.24, 0.05, 10.62], [0.4, 3.13, 11.15], [5.81, 9.4, 11.15], [2.7, 3.13, 11.45], [3.5, 9.4, 11.45], [4.06, 0.03, 11.88], [2.14, 6.3, 11.88], [2.13, 12.51, 11.88], [4.07, 6.24, 11.88], [3.08, 1.41, 12.43], [3.12, 7.68, 12.43], [3.12, 11.13, 12.43], [3.08, 4.86, 12.43], [0.02, 10.6, 13.34], [6.18, 1.94, 13.34], [0.02, 8.21, 13.34], [6.18, 4.33, 13.34], [4.52, 11.67, 13.34], [1.68, 0.87, 13.34], [4.52, 7.14, 13.34], [1.68, 5.4, 13.34], [1.71, 11.61, 13.34], [4.49, 0.93, 13.34], [1.71, 7.21, 13.34], [4.49, 5.34, 13.34], [3.12, 11.13, 14.27], [3.08, 4.86, 14.27], [3.08, 1.41, 14.27], [3.12, 7.69, 14.27], [2.14, 12.52, 14.81], [4.06, 6.25, 14.81], [4.06, 0.02, 14.81], [2.14, 6.29, 14.81], [3.49, 9.41, 15.28], [2.71, 3.14, 15.28], [5.81, 9.41, 15.58], [0.39, 3.14, 15.58], [0.96, 6.29, 16.06], [5.24, 0.02, 16.06], [5.24, 6.25, 16.06], [0.96, 12.52, 16.06], [6.18, 7.69, 16.59], [0.02, 1.41, 16.59], [0.02, 4.86, 16.59], [6.18, 11.13, 16.59], [3.12, 4.33, 17.52], [3.08, 8.21, 17.52], [3.12, 1.94, 17.52], [3.08, 10.6, 17.52], [1.42, 5.4, 17.52], [4.78, 7.14, 17.52], [1.42, 0.87, 17.52], [4.78, 11.67, 17.52], [4.81, 5.34, 17.52], [1.39, 7.21, 17.52], [4.81, 0.93, 17.52], [1.39, 11.61, 17.52], [0.02, 4.86, 18.45], [6.18, 11.13, 18.45], [6.18, 7.69, 18.45], [0.02, 1.41, 18.45], [5.24, 6.25, 18.98], [0.96, 12.52, 18.98], [0.96, 6.29, 18.98], [5.24, 0.02, 18.98], [0.39, 3.14, 19.46], [5.81, 9.41, 19.46], [2.71, 3.14, 19.76], [3.49, 9.41, 19.76], [4.06, 0.02, 20.23], [2.14, 6.29, 20.23], [2.14, 12.52, 20.23], [4.06, 6.25, 20.23], [3.08, 1.41, 20.77], [3.12, 7.69, 20.77], [3.12, 11.13, 20.77], [3.08, 4.86, 20.77], [0.02, 10.6, 21.7], [6.18, 1.94, 21.7], [0.02, 8.21, 21.7], [6.18, 4.33, 21.7], [4.52, 11.67, 21.7], [1.68, 0.87, 21.7], [4.52, 7.14, 21.7], [1.68, 5.4, 21.7], [1.71, 11.61, 21.7], [4.49, 0.93, 21.7], [1.71, 7.21, 21.7], [4.49, 5.34, 21.7], [3.12, 11.13, 22.62], [3.08, 4.86, 22.62], [3.08, 1.41, 22.62], [3.12, 7.69, 22.62], [2.14, 12.52, 23.16], [4.06, 6.25, 23.16], [4.06, 0.02, 23.16], [2.14, 6.29, 23.16], [3.49, 9.41, 23.63], [2.71, 3.14, 23.63], [5.81, 9.41, 23.94], [0.39, 3.14, 23.94], [0.96, 6.29, 24.41], [5.24, 0.02, 24.41], [5.24, 6.25, 24.41], [0.96, 12.52, 24.41], [6.18, 7.69, 24.95], [0.02, 1.41, 24.95], [0.02, 4.86, 24.95], [6.18, 11.13, 24.95], [3.12, 4.33, 25.87], [3.08, 8.21, 25.87], [3.12, 1.94, 25.87], [3.08, 10.6, 25.87], [1.42, 5.4, 25.87], [4.78, 7.14, 25.87], [1.42, 0.87, 25.87], [4.78, 11.67, 25.87], [4.81, 5.34, 25.87], [1.39, 7.21, 25.87], [4.81, 0.93, 25.87], [1.39, 11.61, 25.87], [0.02, 4.86, 26.78], [6.18, 11.13, 26.78], [6.18, 7.68, 26.79], [0.02, 1.41, 26.79], [5.23, 6.25, 27.33], [0.96, 12.52, 27.34], [0.96, 6.29, 27.34], [5.23, 0.02, 27.33], [0.39, 3.14, 27.78], [5.82, 9.41, 27.78], [2.71, 3.13, 28.1], [3.5, 9.4, 28.1], [4.07, 0.01, 28.59], [2.12, 6.28, 28.61], [2.13, 12.53, 28.61], [4.06, 6.25, 28.59], [3.09, 1.41, 29.13], [3.11, 7.68, 29.13], [3.12, 11.13, 29.12], [3.08, 4.86, 29.12], [0.02, 10.53, 30.03], [6.2, 2.0, 30.04], [0.02, 8.27, 30.04], [6.19, 4.26, 30.03], [4.55, 11.66, 30.04], [1.66, 0.88, 30.08], [4.55, 7.15, 30.05], [1.66, 5.38, 30.08], [1.69, 11.61, 30.07], [4.53, 0.92, 30.04], [1.69, 7.19, 30.08], [4.53, 5.34, 30.04], [3.13, 11.11, 30.92], [3.1, 4.84, 30.92], [3.1, 1.43, 30.93], [3.13, 7.7, 30.93], [2.24, 12.52, 31.5], [4.0, 6.25, 31.45], [4.0, 0.01, 31.45], [2.23, 6.28, 31.51], [3.25, 9.4, 31.91], [3.2, 3.13, 31.92], [4.24, 0.55, 52.97], [1.14, 0.54, 53.08], [1.16, 0.52, 50.05], [4.26, 0.52, 49.98], [4.26, 0.53, 46.76], [1.16, 0.53, 46.76], [1.16, 0.53, 43.58], [4.26, 0.53, 43.58], [4.26, 0.53, 40.4], [1.16, 0.53, 40.4], [1.36, 0.32, 36.89], [4.32, 0.46, 37.36], [4.7, 3.17, 34.05], [1.5, 3.15, 33.82], [4.24, 6.82, 52.97], [1.14, 6.81, 53.08], [1.16, 6.8, 50.05], [4.26, 6.79, 49.98], [4.26, 6.8, 46.76], [1.16, 6.8, 46.76], [1.16, 6.8, 43.58], [4.26, 6.8, 43.58], [4.26, 6.8, 40.4], [1.16, 6.8, 40.4], [1.36, 6.59, 36.89], [4.32, 6.73, 37.36], [4.73, 9.45, 34.06], [1.53, 9.42, 33.8], [1.14, 3.69, 52.97], [4.24, 3.67, 53.08], [4.26, 3.66, 50.05], [1.16, 3.65, 49.98], [1.16, 3.67, 46.76], [4.26, 3.67, 46.76], [4.26, 3.67, 43.58], [1.16, 3.67, 43.58], [1.16, 3.67, 40.4], [4.26, 3.67, 40.4], [4.38, 3.46, 37.15], [1.2, 3.64, 37.42], [1.51, 6.23, 33.72], [4.81, 6.27, 33.54], [1.14, 9.96, 52.97], [4.24, 9.94, 53.08], [4.26, 9.93, 50.05], [1.16, 9.92, 49.98], [1.16, 9.94, 46.76], [4.26, 9.94, 46.76], [4.26, 9.94, 43.58], [1.16, 9.94, 43.58], [1.16, 9.94, 40.4], [4.26, 9.94, 40.4], [4.39, 9.73, 37.16], [1.2, 9.91, 37.42], [1.52, 12.49, 33.72], [4.81, 0.01, 33.54]], "relaxed_positions_A": [[5.35, 9.39, 7.4], [0.88, 3.12, 7.41], [0.81, 6.32, 7.89], [5.39, 0.05, 7.88], [5.42, 6.2, 7.88], [0.79, 12.47, 7.88], [6.11, 7.73, 8.27], [0.09, 1.46, 8.27], [0.12, 4.79, 8.28], [6.09, 11.06, 8.28], [3.09, 4.28, 9.2], [3.13, 8.27, 9.17], [3.07, 1.99, 9.18], [3.11, 10.55, 9.2], [1.49, 5.44, 9.19], [4.73, 7.1, 9.17], [1.47, 0.83, 9.18], [4.71, 11.71, 9.18], [4.81, 5.24, 9.16], [1.42, 7.29, 9.16], [4.79, 1.02, 9.15], [1.39, 11.52, 9.16], [0.05, 4.85, 10.11], [6.15, 11.12, 10.11], [6.16, 7.69, 10.1], [0.03, 1.42, 10.1], [5.25, 6.22, 10.62], [0.95, 12.49, 10.62], [0.96, 6.32, 10.62], [5.24, 0.05, 10.62], [0.4, 3.13, 11.15], [5.81, 9.4, 11.15], [2.7, 3.13, 11.45], [3.5, 9.4, 11.45], [4.06, 0.03, 11.88], [2.14, 6.3, 11.88], [2.13, 12.51, 11.88], [4.07, 6.24, 11.88], [3.08, 1.41, 12.43], [3.12, 7.68, 12.43], [3.12, 11.13, 12.43], [3.08, 4.86, 12.43], [0.02, 10.6, 13.34], [6.18, 1.94, 13.34], [0.02, 8.21, 13.34], [6.18, 4.33, 13.34], [4.52, 11.67, 13.34], [1.68, 0.87, 13.34], [4.52, 7.14, 13.34], [1.68, 5.4, 13.34], [1.71, 11.61, 13.34], [4.49, 0.93, 13.34], [1.71, 7.21, 13.34], [4.49, 5.34, 13.34], [3.12, 11.13, 14.27], [3.08, 4.86, 14.27], [3.08, 1.41, 14.27], [3.12, 7.69, 14.27], [2.14, 12.52, 14.81], [4.06, 6.25, 14.81], [4.06, 0.02, 14.81], [2.14, 6.29, 14.81], [3.49, 9.41, 15.28], [2.71, 3.14, 15.28], [5.81, 9.41, 15.58], [0.39, 3.14, 15.58], [0.96, 6.29, 16.06], [5.24, 0.02, 16.06], [5.24, 6.25, 16.06], [0.96, 12.52, 16.06], [6.18, 7.69, 16.59], [0.02, 1.41, 16.59], [0.02, 4.86, 16.59], [6.18, 11.13, 16.59], [3.12, 4.33, 17.52], [3.08, 8.21, 17.52], [3.12, 1.94, 17.52], [3.08, 10.6, 17.52], [1.42, 5.4, 17.52], [4.78, 7.14, 17.52], [1.42, 0.87, 17.52], [4.78, 11.67, 17.52], [4.81, 5.34, 17.52], [1.39, 7.21, 17.52], [4.81, 0.93, 17.52], [1.39, 11.61, 17.52], [0.02, 4.86, 18.45], [6.18, 11.13, 18.45], [6.18, 7.69, 18.45], [0.02, 1.41, 18.45], [5.24, 6.25, 18.98], [0.96, 12.52, 18.98], [0.96, 6.29, 18.98], [5.24, 0.02, 18.98], [0.39, 3.14, 19.46], [5.81, 9.41, 19.46], [2.71, 3.14, 19.76], [3.49, 9.41, 19.76], [4.06, 0.02, 20.23], [2.14, 6.29, 20.23], [2.14, 12.52, 20.23], [4.06, 6.25, 20.23], [3.08, 1.41, 20.77], [3.12, 7.69, 20.77], [3.12, 11.13, 20.77], [3.08, 4.86, 20.77], [0.02, 10.6, 21.7], [6.18, 1.94, 21.7], [0.02, 8.21, 21.7], [6.18, 4.33, 21.7], [4.52, 11.67, 21.7], [1.68, 0.87, 21.7], [4.52, 7.14, 21.7], [1.68, 5.4, 21.7], [1.71, 11.61, 21.7], [4.49, 0.93, 21.7], [1.71, 7.21, 21.7], [4.49, 5.34, 21.7], [3.12, 11.13, 22.62], [3.08, 4.86, 22.62], [3.08, 1.41, 22.62], [3.12, 7.69, 22.62], [2.14, 12.52, 23.16], [4.06, 6.25, 23.16], [4.06, 0.02, 23.16], [2.14, 6.29, 23.16], [3.49, 9.41, 23.63], [2.71, 3.14, 23.63], [5.81, 9.41, 23.94], [0.39, 3.14, 23.94], [0.96, 6.29, 24.41], [5.24, 0.02, 24.41], [5.24, 6.25, 24.41], [0.96, 12.52, 24.41], [6.18, 7.69, 24.95], [0.02, 1.41, 24.95], [0.02, 4.86, 24.95], [6.18, 11.13, 24.95], [3.12, 4.33, 25.87], [3.08, 8.21, 25.87], [3.12, 1.94, 25.87], [3.08, 10.6, 25.87], [1.42, 5.4, 25.87], [4.78, 7.14, 25.87], [1.42, 0.87, 25.87], [4.78, 11.67, 25.87], [4.81, 5.34, 25.87], [1.39, 7.21, 25.87], [4.81, 0.93, 25.87], [1.39, 11.61, 25.87], [0.02, 4.85, 26.79], [6.18, 11.12, 26.79], [6.18, 7.69, 26.79], [0.02, 1.42, 26.79], [5.24, 6.25, 27.33], [0.96, 12.52, 27.34], [0.96, 6.29, 27.34], [5.24, 0.02, 27.33], [0.38, 3.13, 27.81], [5.83, 9.4, 27.81], [2.7, 3.13, 28.13], [3.51, 9.4, 28.13], [4.08, 0.01, 28.61], [2.12, 6.28, 28.62], [2.12, 12.52, 28.62], [4.08, 6.25, 28.61], [3.1, 1.4, 29.14], [3.12, 7.67, 29.14], [3.12, 11.13, 29.14], [3.09, 4.86, 29.14], [0.02, 10.52, 30.08], [6.21, 2.0, 30.08], [0.02, 8.27, 30.08], [6.21, 4.25, 30.08], [4.56, 11.64, 30.06], [1.67, 0.88, 30.1], [4.56, 7.14, 30.06], [1.67, 5.38, 30.1], [1.69, 11.61, 30.09], [4.54, 0.91, 30.06], [1.69, 7.19, 30.1], [4.54, 5.33, 30.05], [3.13, 11.1, 30.94], [3.11, 4.83, 30.94], [3.12, 1.42, 30.95], [3.15, 7.69, 30.95], [2.24, 12.52, 31.52], [4.01, 6.24, 31.47], [4.01, -0.01, 31.48], [2.24, 6.27, 31.52], [3.25, 9.39, 31.94], [3.2, 3.12, 31.94], [4.09, 0.68, 52.98], [0.99, 0.67, 53.1], [1.01, 0.66, 50.06], [4.11, 0.65, 49.99], [4.11, 0.66, 46.78], [1.01, 0.66, 46.78], [1.01, 0.66, 43.6], [4.11, 0.66, 43.6], [4.11, 0.66, 40.42], [1.01, 0.66, 40.42], [1.27, 0.36, 36.88], [4.19, 0.58, 37.36], [4.75, 3.25, 34.07], [1.55, 3.06, 33.87], [4.09, 6.96, 52.98], [0.99, 6.94, 53.1], [1.01, 6.93, 50.06], [4.11, 6.92, 49.99], [4.11, 6.93, 46.78], [1.01, 6.93, 46.78], [1.01, 6.93, 43.6], [4.11, 6.93, 43.6], [4.11, 6.93, 40.42], [1.01, 6.93, 40.42], [1.27, 6.63, 36.88], [4.19, 6.85, 37.36], [4.77, 9.53, 34.08], [1.58, 9.33, 33.86], [0.99, 3.82, 52.98], [4.09, 3.8, 53.1], [4.11, 3.79, 50.06], [1.01, 3.78, 49.99], [1.01, 3.8, 46.78], [4.11, 3.8, 46.78], [4.11, 3.8, 43.6], [1.01, 3.8, 43.6], [1.01, 3.8, 40.42], [4.11, 3.8, 40.42], [4.32, 3.54, 37.1], [1.08, 3.74, 37.45], [1.53, 6.29, 33.76], [4.84, 6.23, 33.56], [0.99, 10.09, 52.98], [4.09, 10.07, 53.1], [4.11, 10.06, 50.06], [1.01, 10.05, 49.99], [1.01, 10.07, 46.78], [4.11, 10.07, 46.78], [4.11, 10.07, 43.6], [1.01, 10.07, 43.6], [1.01, 10.07, 40.42], [4.11, 10.07, 40.42], [4.32, 9.81, 37.11], [1.08, 10.01, 37.45], [1.53, 12.55, 33.76], [4.84, -0.03, 33.57]], "largest_force_eV_per_A": 0.039}, "notes_on_the_results": {"warnings": ["The slab of SiB₃ carries a field. The values are less sure for that.", "Alone, the slab of SiB₃ has states deep in its gap, as a face that isn't fully reconstructed does. Its bare levels, the dipole and the work may therefore be far from a real surface's, and so may the line-up where the crystals hardly bond.", "The slab of SnTe carries a field. The values are less sure for that.", "Over the whole zone, and with spin–orbit coupling, HSE06 leaves SnTe next to no gap, so it has no band edges to line up.", "The joined cell has rearranged, moving an atom of Sn in SnTe by 2.7 Å, and another search could end elsewhere.", "The comparison with measurements had no search of the whole zone, and took every spin–orbit shift from r²SCAN, so it doesn't test how the edges of SiB₃ are found here."], "why_null": "Values of hse06_gap_eV, bare_ionisation_energy_eV, bare_electron_affinity_eV, valence_offset_eV, conduction_offset_eV, alignment and other_endings that aren't known to be sound are left out."}, "run_times": ["structure search with the learned potential PET-MAD and D3 (248 atoms): 844 s on 16 vCPUs (Intel Xeon).", "r²SCAN+rVV10 potentials and edges of a bulk crystal in our DFT code, 2 runs (2 to 32 atoms): 4 to 14 s each on 16 vCPUs (AMD EPYC).", "HSE06 band edges of a bulk crystal in our DFT code, 2 runs (2 to 32 atoms): 4 to 16 s each on 16 vCPUs (AMD EPYC, Intel Xeon).", "r²SCAN+rVV10 relaxation of a slab in our DFT code, 5 runs (56 to 248 atoms): 84 to 1,464 s each on 16 vCPUs (AMD EPYC, Intel Xeon).", "r²SCAN+rVV10 single point of a slab in our DFT code, 5 runs (56 to 248 atoms): 68 to 587 s each on 16 vCPUs (Intel Xeon).", "HSE06 band edges of SiB₃, at listed points and over the zone, in our DFT code (32 atoms): 24 s on 16 vCPUs (AMD EPYC).", "HSE06 band edges of SnTe, at listed points and over the zone, in our DFT code (2 atoms): 7 s on 16 vCPUs (AMD EPYC).", "HSE06 band edges of SnTe over the zone, without and with spin–orbit coupling, each started from r²SCAN, in our DFT code (2 atoms): 16 s on 16 vCPUs (Intel Xeon)."]}